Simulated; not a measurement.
{"formula": "Ba6Gd2W3O18", "space_group": "R-3m", "property": "refractive index and optical absorption", "method": {"name": "r²SCAN by independent particles, moved to HSE06's gap, without excitons, local fields, phonons or spin–orbit coupling", "program": "dft", "known_error": "We have no test on magnets, and in our tests on 54 other crystals with direct gaps over 1.2 eV, it missed the refractive index measured below the gap by 3% on average."}, "notes": ["In a magnet one shift for all transitions is crude, and those within an ion's own shell, which colour many such crystals, are missing. If p, d or f levels of W form a band edge, spin–orbit coupling mixes them, which can brighten a weak or forbidden transition, though not one that parity forbids, and can shrink the spread between polarisations. r²SCAN misplaces the f levels of Gd, so the transitions from or to them are unreliable.", "Spin–orbit coupling, which is left out, narrows the band gap by an estimated 0.06 eV, and may move the onsets by as much.", "The onsets share the error of HSE06's gap. In our tests on 35 oxides of early transition metals to which it gave over 4 eV, HSE06's gap was always wider than the measured one, mostly an edge of absorption, by 1.0 eV on average.", "The remaining notes are on the crystal's structure and ground state.", "In a wide-gap oxide of Ti, V, Nb, Ta, Mo or W, the gap in r²SCAN is typically 0 to 15% below the measured edge of absorption, by our tests.", "r²SCAN can choose the wrong magnetic order, or give one to a crystal that really has none."], "caution": "The crystal's structure or ground state is in some doubt; see the notes after the results.", "values": {"refractive_index_at_long_wavelengths": 2.09, "electronic_permittivity": 4.35, "refractive_index_at_589_nm": 2.14, "refractive_index_at_589_nm_by_polarisation": {"across c": 2.15, "along c": 2.11}, "birefringence_at_long_wavelengths": 0.044, "birefringence_at_589_nm": 0.048, "abbe_number": 28, "onset_of_direct_absorption_at_1_per_μm_eV": 4.17, "onset_above_band_gap_eV": 0.08, "onset_of_direct_absorption_at_10_per_μm_eV": 4.93, "direct_absorption_at_589_nm_per_μm": 0, "efficiency_of_an_ideal_solar_cell_0.5_μm_thick_by_direct_absorption_percent": 0.0}, "structure": {"cell": {"a": 5.922, "c": 43.114}, "sites": [["Ba", "6c", 0, 0, 0.0889], ["Ba", "6c", 0, 0, 0.1869], ["Ba", "6c", 0, 0, 0.364], ["Gd", "6c", 0, 0, 0.2749], ["W", "3a", 0, 0, 0], ["W", "6c", 0, 0, 0.4496], ["O", "18h", 0.1516, 0.8484, 0.4192], ["O", "18h", 0.1537, 0.8463, 0.9745], ["O", "18h", 0.1578, 0.8422, 0.5299]], "relaxed_in": "r²SCAN", "starting_structure": "a guess, made by putting other elements into another crystal's structure, and relaxing or resizing it with learned potentials"}, "ground_state": {"method": "r²SCAN", "program": "dft", "energy_above_hull_meV_per_atom": 0, "magnetic_order": "ferromagnetic", "kind_of_order_is_decided_in_this_method": false}, "notes_on_the_results": {"notes": ["Every transition is moved up by 1.04 eV, which makes the least direct gap 4.15 eV, as in HSE06. The band gap in HSE06 is 4.09 eV, and without phonons nothing is absorbed between the two.", "The transition across r²SCAN's least direct gap, at Γ, is weak: its Kane energy 2|p|²/m is 0.23 eV, as a mean over polarisations (0.35 across c and 0.00 along c). That is summed over the 2 transitions within about 0.03 eV of the lowest. The first transition at that point whose mean Kane energy is 1 eV or more lies 1.09 eV higher.", "Some polarisation reaches 1 per μm at 4.17 eV, and at 4.37 eV all of them do, a spread of 0.21 eV. By axis, it is first reached at 4.17 eV across c and 4.37 eV along c. In between, the strongest absorption falls back to 1.7 per μm, at 4.37 eV.", "Up to 11 eV, the mean ε₂, smoothed by 0.1 eV, has peaks of 7.1 at 6.3 eV and 4.8 at 9.2 eV.", "The remaining notes are on the crystal's structure and ground state.", "The magnetic order is undecided, since the lowest states are too close to rank with confidence.", "The gap depends on the order: in r²SCAN and on the same k-points, another state, with opposed spins and no net moment, has a gap that is 0.08 eV wider."]}, "run_times": {"this_property": ["HSE06 single point with band energies (29 atoms, 16 k-points, bands at 3 k-points, spin-polarised): 1.8 min on 16 vCPUs (Intel Xeon).", "r²SCAN single point with independent-particle optics (29 atoms, 100 k-points, 290 bands, k·p interpolation between the k-points, spin-polarised): 81 s on 16 vCPUs (Intel Xeon).", "r²SCAN single point with independent-particle optics (29 atoms, 100 k-points, 1 k-point for the optics, 116 empty bands, spin-polarised): 79 s on 16 vCPUs (Intel Xeon).", "Together these used 71 vCPU-minutes."]}}